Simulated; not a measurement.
{"kind": "a ferroelectric domain wall in a random alloy", "material": "Al₀.₈₃₃La₀.₁₆₇N", "phase": "wurtzite (P6₃mc), whose non-polar parent has flat hexagonal layers. That phase is assumed, and needn't be the stable one, nor switch in practice", "condition": "on its own relaxed lattice", "wall": "180° wall on (11-20), the armchair inversion boundary", "method": "Plane-wave PAW DFT at 0 K, with no applied field and no zero-point energy, in the DFT code, whose builds are named with the runs below. The main method is r²SCAN+rVV10, on whose forces the structures were relaxed. The periodic cell has 240 sites and two walls, and is 24 Å long. The learned potential PET-MAD proposed some starts and steps.", "no_result": "On relaxing in r²SCAN+rVV10, even a single domain didn't stay polar throughout. In its two polarities, 0 and 1 of its 60 rows went nearly halfway to reversing, or further.", "run_times": ["r²SCAN+rVV10 relaxation of the unit cell, with starts or steps proposed by the learned potential PET-MAD, and its Berry phases (4 atoms): 26 s on 8 vCPUs (AMD EPYC).", "r²SCAN+rVV10 relaxations and elastic bands of a clean wall in the DFT code, with starts or steps proposed by the learned potential PET-MAD (60 atoms): 322 s on 8 vCPUs (AMD EPYC).", "r²SCAN+rVV10 single points, with a search for lower electronic states (60 atoms): 61 s on 8 vCPUs (AMD EPYC).", "r²SCAN+rVV10 relaxations of the alloy's two single domains, in the DFT code, with starts or steps proposed by the learned potential PET-MAD (240 atoms): 1,113 s on 16 vCPUs (Intel Xeon)."]}